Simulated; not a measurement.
{"formula": "HfTa3Mn8", "space_group": "P3m1", "property": "magnetocrystalline anisotropy and orbital moments", "method": {"name": "r²SCAN with spin–orbit coupling, in the projected form, by second variation, summed by tetrahedra, without the spins' canting", "program": "dft", "known_error": "On 20 ferromagnetic metals in our tests, given their measured structures and orders, it had the measured easy direction for 16 and the anisotropy constant within a factor of two for 10, but another order can reverse its sign. r²SCAN has no unique form for spins that can tilt. On 60 random magnets with small cells, in the DFT code but with smearing, older PAW data and coarser k-meshes, the spin–orbit part in its multicollinear form, which we trust less, differed from the projected form's by a median of 21%, and had the other sign for 6."}, "notes": ["The anisotropy field is 2K/M, the magnetic hardness is √(K/μ₀M²), and the bound on the energy product is for a coercivity as large as that field.", "With so heavy an element, second variation can be a third off a self-consistent result.", "The anisotropy is for 0 K, and includes the dipolar energy. We haven't tested the orbital moments against measurements.", "The remaining notes are on the crystal's structure and ground state.", "r²SCAN can give a metal moments that are too large, or that the real one lacks, and can choose the wrong order."], "caution": "The crystal's structure or ground state is in some doubt; see the notes after the results.", "values": {"anisotropy_constant_MJ_per_m3": 1.15, "anisotropy_energy_meV_per_magnetic_atom": 0.16, "easy_axis": "[1 0.50 −0.09]", "hard_axis": "b", "direction_is_clear_of_the_k_point_error": true, "anisotropy_field_T": 8.2, "magnetic_hardness_parameter": 3.42, "bound_on_the_energy_product_kJ_per_m3": 25, "spin_magnetisation_T": 0.35, "orbital_moments_μB": {"spins along [1 0.50 −0.09]": {"Hf": -0.015, "Ta1": -0.005, "Ta2": -0.017, "Ta3": -0.022, "Mn1": -0.014, "Mn2": -0.013, "Mn3": -0.003, "Mn4": -0.002}, "spins along [0.30 0.15 1]": {"Hf": -0.033, "Ta1": -0.016, "Ta2": -0.012, "Ta3": -0.014, "Mn1": 0.005, "Mn2": -0.002, "Mn3": -0.009, "Mn4": -0.009}}}, "structure": {"cell": {"a": 4.984, "c": 8.115}, "sites": [["Hf", "1a", 0, 0, 0], ["Ta", "1a", 0, 0, 0.3771], ["Ta", "1b", "1/3", "2/3", 0.5022], ["Ta", "1b", "1/3", "2/3", 0.8655], ["Mn", "1c", "2/3", "1/3", 0.4389], ["Mn", "1c", "2/3", "1/3", 0.9335], ["Mn", "3d", 0.4957, 0.5043, 0.1893], ["Mn", "3d", 0.8381, 0.1619, 0.6842]], "relaxed_in": "r²SCAN", "starting_structure": "a guess, made by putting other elements into another crystal's structure, and relaxing or resizing it with learned potentials"}, "ground_state": {"method": "r²SCAN", "program": "dft", "energy_above_hull_meV_per_atom": null, "magnetic_order": "ferrimagnetic", "kind_of_order_is_decided_in_this_method": false}, "notes_on_the_results": {"notes": ["In the calculated order, spins are opposed in 2/3 of the Mn4–Mn4 pairs at 2.42 Å and in 2/3 of the Mn3–Mn3 pairs at 2.43 Å. An element's sites are numbered as they come in the structure. The real crystal's pattern can be another.", "Spin–orbit coupling is added to the collinear state by second variation. In r²SCAN the spin moments within atomic spheres are Hf −0.20; Ta1 −0.26; Ta2 −0.17; Ta3 −0.25; Mn1 2.87; Mn2 2.89; Mn3 2.81 and −2.68; Mn4 2.88 and −2.52 μB.", "The easiest direction is [1 0.50 −0.09]. Spins along [0.30 0.15 1] cost 0.157 meV per magnetic atom more, and along b, the hardest, 0.716. The barrier between the first two is K = 1.15 MJ/m³, to within about 0.07 from the k-points and how they are summed. The order has less symmetry than the crystal, and these directions are for one of its domains.", "In meV per magnetic atom, the energy along [0.30 0.15 1] less that along [1 0.50 −0.09] is made of +0.196 from spin–orbit coupling in second variation with smearing, +0.002 from removing the smearing and −0.042 from the dipolar fields between the atoms (without a sample's shape). Half the change in each element's spin–orbit energy is Hf −0.051, Ta +0.216, Mn +0.022. That splits what two elements cause together equally between them, and would add up to the first part if second order were exact.", "Orbital moments are means over a site's atoms, projected on orthogonalised (Löwdin) atomic orbitals, in second variation, and positive where parallel to the atom's spin.", "The dipolar part is summed over the spin density of the run without spin–orbit coupling. It leaves out each atom's field on itself, taking an atom to be all the points that lie nearest to it.", "In its projected form, r²SCAN sees the spin density only along the direction that is being tested, so a tilt of the spins away from that direction has no exchange field. Symmetry lets the spins cant when they lie along some of these directions. The projected form leaves out the energy of that canting, which can exceed the whole anisotropy, and reverse its sign.", "The finest k-mesh has 2,048 points. The directions' energies are summed on it by tetrahedra, which have no smearing but converge more slowly with the k-mesh. The density, the spin and orbital moments and the elements' shares have a Gaussian smearing of 0.1 eV. The PAW data and the cutoff, of 528 eV, are the defaults of the DFT code.", "The remaining notes are on the crystal's structure and ground state.", "The magnetic order is undecided, since the runs disagree on how the lowest states rank.", "In its magnetic order, a distortion strains the crystal by up to 0.9% and shifts atoms by up to 0.08 Å, which is averaged out in the structure that is given.", "The energy above the hull isn't given."]}, "run_times": {"this_property": ["r²SCAN single point (12 atoms, 256 k-points, spin-polarised): 2.6 min on 8 vCPUs (Intel Xeon).", "NumPy and SciPy, dipolar sum over the spin density: 8 s on 8 vCPUs (Intel Xeon).", "r²SCAN single point with force-theorem magnetic anisotropy, continued from the converged state (12 atoms, 256 k-points, 2,048-point k-mesh for the non-self-consistent bands, spin-polarised): 28 min on 8 vCPUs (Intel Xeon).", "Together these used 4.2 vCPU-hours."]}}